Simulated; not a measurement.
{"property": "nucleation of a metal on a surface: a small cluster, flat against heaped", "metal": "Al", "atoms": 4, "substrate": "monolayer MoSe₂", "series": ["Al clusters on monolayer MoSe₂, by the number of atoms", "Clusters of 4 atoms on monolayer MoSe₂, by the metal", "Clusters of 4 Al atoms, by the substrate"], "slab": "It's one free-standing layer. Its cell has 48 atoms.", "method": "Plane-wave PAW DFT, with a dipole correction, a 2×2 k-mesh and 0.03 eV of Gaussian smearing, from which the energies are extrapolated to none. r²SCAN+rVV10 (cutoff 450 eV) chose the structures. PBEsol (420 eV) and rev-vdW-DF2 (420 eV) relaxed those again wherever they give a value, with no wider search. Each of these has its own lattice constant. HSE06+D3(BJ) (420 eV) gives single points on r²SCAN+rVV10's structures. In the DFT code each final energy had a search for lower electronic states with collinear spins, which doesn't try every magnetic order. There is no spin–orbit, zero-point or thermal term, and no vibrations were calculated. The free atom is in each method's lowest state, which needn't be the real atom's.", "search": "The learned potentials PET-MAD-S v1.6.0 and PET-OMat-S v1.0.0 (with D3) and a third one relaxed 450 random, grown and altered starts, and any that split or came within 4.3 Å of its periodic image was dropped. r²SCAN+rVV10 at 450 eV on a 1×1 k-mesh shifted off Γ began to relax 14 of their low structures, and went on with 4, of which 2 had the full settings. A potential also chose some of the relaxations' steps, but every structure here ends on DFT's own forces (at most 0.06 eV/Å, or 0.08 in the other relaxed methods).", "definitions": "A cluster is heaped if an atom sits on top of others, or stands over 1.2 Å above one and clearly further from the slab, so an upright one counts. Any other is called flat, and can be tilted, puckered or even three-dimensional. Either may be a saddle. One under which a bond of the slab has parted counts apart, as reacted. Reactions, alloying and defects weren't searched for. But for their difference, the energies are of the lower of flat and heaped, and a positive binding is a gain.", "known_errors": "This method missed our own marks against measurements. In r²SCAN+rVV10, dimers' binding on metals had a median error of 47% (0.09 eV; always guessing the measured median gives 34%), too strong in 6 of 14, with the right sign in 10 of 11 changes over 0.1 eV. Lone atoms' binding, nearly all on metals, had a median error of 26% (0.53 eV; always guessing the measured median gives 15%), too strong in 21 of 26, with the right sign in 48 of 62 changes over 0.1 eV. Whether the flat cluster of six is the lower gave the observed wetting in 50 of 59 pairs, and wrongly said 'wets' in 9 and 'does not wet' in 0, while guessing that metals alone are wetted gets 50. No nitride, silica or passivated face was among these. A search of twice the effort from another seed, on 25 random pairs of this sort, ended over 0.1 eV lower for 8 of 129 structures and as much higher for 1 (by at most 1.2 eV, or 11% of that one's binding against free atoms). It found 6 forms that the first hadn't, and missed 3. With a denser mesh (and a metal one layer thicker) or a wider sheet, the binding per atom of 12 clusters of four against free atoms moved by at most 0.09 eV (2%). Heaped less flat moved by at most 0.11 eV (10% of its mean size), but for one case whose new search missed the lowest heap, by 2.0 eV.", "doubts": ["Some of these results are doubtful; see the notes after them."], "energies_eV": {"heaped less flat, for the whole cluster (positive if flat is lower)": {"r²SCAN+rVV10": 0.63, "PBEsol": 0.59, "rev-vdW-DF2": 0.68, "HSE06+D3(BJ)": 0.74}, "binding per atom, against lone adatoms": {"r²SCAN+rVV10": 0.73, "PBEsol": 0.71, "rev-vdW-DF2": 0.65, "HSE06+D3(BJ)": 0.53}, "binding of the last atom, against a lone adatom": {"r²SCAN+rVV10": 1.51, "PBEsol": 1.62, "rev-vdW-DF2": 1.47}, "energy per atom over the bulk metal": {"r²SCAN+rVV10": 1.63, "PBEsol": 1.55, "rev-vdW-DF2": 1.34}, "binding per atom, against free atoms": {"r²SCAN+rVV10": 2.11, "PBEsol": 2.26, "rev-vdW-DF2": 2.01, "HSE06+D3(BJ)": 2.19}, "binding against two clusters, of 2 and 2 atoms": {"r²SCAN+rVV10": 2.14, "PBEsol": 1.84, "rev-vdW-DF2": 1.82, "HSE06+D3(BJ)": 2.0}}, "agreement_on_the_sign": {"heaped less flat, for the whole cluster (positive if flat is lower)": "all 4 methods agree", "binding per atom, against lone adatoms": "all 4 methods agree"}, "structures_in_r²SCAN+rVV10": {"surface_cell_ang": [[13.22, 0.0], [6.61, 11.44]], "flat": {"shape": "planar", "raised_atoms": 0, "distances_between_neighbours_ang": [2.61, 2.61, 2.68, 2.69, 3.48], "each_atom's_nearest_in_the_slab_ang": ["Se 2.59", "Se 2.59", "Se 2.79", "Se 2.59"], "heights_over_the_clean_slab's_highest_atom_but_H_ang": [2.56, 2.51, 2.42, 2.51], "largest_move_of_a_slab_atom_but_H_ang": 0.09, "bader_charge_e": 1.15, "atoms'_Hirshfeld_moments_muB": [0.0, 0.0, 0.0, 0.0], "moment_of_the_cell_muB": 0.0, "highest_filled_and_lowest_empty_level_on_the_mesh_from_the_vacuum_eV": [-4.7, -4.02], "binding_within_the_cluster_lifted_off_and_frozen_eV": 6.33, "binding_of_that_frozen_cluster_to_the_slab_eV": 2.12, "distance_to_its_periodic_image_ang": 9.7, "atoms_from_its_middle_ang": ["Al 0.00 -2.02 0.06", "Al 1.74 0.03 0.01", "Al 0.00 1.97 -0.08", "Al -1.74 0.02 0.01"], "nearest_slab_atoms_ang": ["Se -1.62 0.52 -2.53", "Se 1.63 0.52 -2.53", "Se 0.00 -2.26 -2.52", "Se 0.00 3.37 -2.50"]}, "heaped": {"shape": "three-dimensional", "raised_atoms": 1, "distances_between_neighbours_ang": [2.49, 2.71, 2.73, 2.73, 2.73], "each_atom's_nearest_in_the_slab_ang": ["Se 4.60", "Se 2.55", "Se 2.57", "Se 2.57"], "heights_over_the_clean_slab's_highest_atom_but_H_ang": [4.28, 2.13, 2.54, 2.53], "largest_move_of_a_slab_atom_but_H_ang": 0.05, "bader_charge_e": 1.16, "atoms'_Hirshfeld_moments_muB": [0.0, 0.0, 0.0, 0.0], "moment_of_the_cell_muB": 0.0, "highest_filled_and_lowest_empty_level_on_the_mesh_from_the_vacuum_eV": [-4.51, -4.08], "binding_within_the_cluster_lifted_off_and_frozen_eV": 6.22, "binding_of_that_frozen_cluster_to_the_slab_eV": 1.6, "distance_to_its_periodic_image_ang": 9.2, "atoms_from_its_middle_ang": ["Al -0.03 -0.01 1.41", "Al 1.05 0.60 -0.74", "Al -1.51 1.45 -0.33", "Al 0.50 -2.04 -0.34"], "nearest_slab_atoms_ang": ["Se 2.22 1.29 -2.90", "Se -1.11 1.30 -2.87", "Se 0.56 -1.59 -2.87"]}}, "states_in_HSE06+D3(BJ)": {"flat": {"moment_of_the_cell_muB": 0.0, "highest_filled_and_lowest_empty_level_on_the_mesh_from_the_vacuum_eV": [-4.72, -3.83]}, "heaped": {"moment_of_the_cell_muB": 0.0, "highest_filled_and_lowest_empty_level_on_the_mesh_from_the_vacuum_eV": [-4.55, -3.89]}, "clean slab": {"band_edges_from_the_vacuum_on_a_3x3_mesh_through_Gamma_eV": [-5.72, -3.81]}, "D3's_part_of_heaped_less_flat_which_can_jump_with_coordination_eV": 0.15}, "lone_adatom": {"binding_against_the_free_atom_eV": {"r²SCAN+rVV10": 1.39, "PBEsol": 1.55, "rev-vdW-DF2": 1.36, "HSE06+D3(BJ)": 1.66}, "in_r²SCAN+rVV10": {"each_atom's_nearest_in_the_slab_ang": ["Se 2.60, Se 2.68, Se 2.69"], "heights_over_the_clean_slab's_highest_atom_but_H_ang": [1.8], "largest_move_of_a_slab_atom_but_H_ang": 0.13, "bader_charge_e": 0.93, "atoms'_Hirshfeld_moments_muB": [0.0], "moment_of_the_cell_muB": 1.0, "highest_filled_and_lowest_empty_level_on_the_mesh_from_the_vacuum_eV": [-3.98, -3.74]}}, "free_atom's_unpaired_electrons": {"r²SCAN+rVV10": 1.0, "PBEsol": 1.0, "rev-vdW-DF2": 1.0, "HSE06+D3(BJ)": 1.0}, "bulk_metal_cohesive_energy_eV": {"r²SCAN+rVV10": 3.74, "PBEsol": 3.81, "rev-vdW-DF2": 3.35}, "clean_slab_in_r²SCAN+rVV10": {"band_edges_from_the_vacuum_on_a_3x3_mesh_through_Gamma_eV": [-5.58, -4.01]}, "other_runs": "Those of the lone adatom, the clean slab and the other references are in this pair's record of two atoms, and each smaller cluster's in its own.", "notes_on_the_results": {"doubts": ["The program questioned the state or energy of the flat cluster of 3 in PBEsol (unconfirmed_state)."]}, "run_times": ["relaxations with a learned potential, and not DFT, 5 runs (52 atoms): 1 to 14 s each on one shared H100.", "search for a cluster's structures on the learned potential PET-MAD-S v1.6.0 (52 atoms): 177 s on 8 vCPUs (AMD EPYC).", "search for a cluster's structures on the learned potential PET-OMat-S v1.0.0 (52 atoms): 166 s on 8 vCPUs (AMD EPYC).", "r²SCAN+rVV10 points of a first look at a cluster, in the DFT code, 7 runs (52 atoms): 112 to 563 s each on 8 vCPUs (AMD EPYC, AMD EPYC 9755, Intel Xeon).", "r²SCAN+rVV10 points of a first look at a cluster (first steps chosen on PET-MAD-S v1.6.0, corrected to them), in the DFT code, 3 runs (52 atoms): 125 to 303 s each on 8 vCPUs (AMD EPYC, AMD EPYC 9755, Intel Xeon).", "r²SCAN+rVV10 points of a first look at a cluster (first steps chosen on PET-OMat-S v1.0.0, corrected to them), in the DFT code, 4 runs (52 atoms): 146 to 190 s each on 8 vCPUs (AMD EPYC, AMD EPYC 9755).", "r²SCAN+rVV10 points that relax a cluster (first steps chosen on PET-OMat-S v1.0.0, corrected to them), in the DFT code (52 atoms): 54 s on 8 vCPUs (AMD EPYC).", "r²SCAN+rVV10 points that relax a cluster, in the DFT code, 3 runs (52 atoms): 49 to 744 s each on 8 vCPUs (AMD EPYC, Intel Xeon).", "r²SCAN+rVV10 points that relax a cluster, with the search for lower states, in the DFT code, 2 runs (52 atoms): 364 to 479 s each on 16 vCPUs (AMD EPYC).", "PBEsol points that relax a cluster, with the search for lower states, in the DFT code, 2 runs (52 atoms): 578 to 853 s each on 16 vCPUs (Intel Xeon).", "rev-vdW-DF2 points that relax a cluster, with the search for lower states, in the DFT code, 2 runs (52 atoms): 200 to 332 s each on 16 vCPUs (Intel Xeon).", "HSE06+D3(BJ) single point of a cluster on its slab, with the search for lower states, in the DFT code, 2 runs (52 atoms): 54 to 57 s each on one H100.", "r²SCAN+rVV10 single points of a cluster lifted off its slab, with the search for lower states, in the DFT code, 2 runs (4 atoms): 202 to 541 s each on 8 vCPUs (Intel Xeon)."]}